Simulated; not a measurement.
{"reaction": "SiH(CH3)3 + PH3 → CH3Si(CH3)2PH2 + H2", "what": "Protolysis in the gas: the PH2 of PH3 takes the place of H on Si, and that leaves with its H.", "about": "One reaction of two uncharged molecules in the gas. The first is a precursor for atomic layer or chemical vapour deposition, a fragment of one or the product of its earlier exchanges, and the other a co-reactant, etchant, by-product or radical that it may meet. Such reactions run where doses overlap, and are only analogues of those on a surface. The reaction was listed by rule, so the same pair may react faster in another way, and its molecules may never have been made. Each is taken as a monomer, though some, such as BH3 and many of Al's, dimerise. Formulas show which atoms are joined, and no multiple bonds.", "method": {"program": "PySCF 2.15.1, in Gaussian basis sets with density fitting. Elements beyond Kr have scalar-relativistic core potentials, and lighter ones no relativity.", "search": "The learned potential OrbMol-v2 searched each molecule's shapes, conformers and spins. It sought the path from random guesses with the bonds half made, and by drawing the free molecules together, and followed each saddle down on both sides. Isomers of one complex are taken to interconvert freely.", "structures": "The lowest few forms of each molecule and the lowest path's saddles were relaxed in ωB97X-D3(BJ), in def2-TZVP with def2-SVP on C and H. So were that path's intermediates, and the reactants' complex and the deepest one where the potential binds them by over 34 kJ/mol, in one whole spin. That functional also gave the harmonic vibrations (by finite differences), the dipoles, the Mayer bond orders and the Hirshfeld charges, whose free atoms are spherical, spin-restricted Hartree–Fock ones.", "energies": "Single points on those structures in def2-TZVPD, with no counterpoise correction. ωB97M-V is the main method, and each molecule has the spin that is lowest in it. Open shells are unrestricted, and so is a singlet saddle, pair's complex or molecule with a partly filled d shell, where ωB97X-D3(BJ) finds that lower. Those states were tested for stability only in that functional, from which the others start. The d⁰ molecules of Cr, Ru and Os were tested too, unless a doubt says otherwise, but are taken as open shells only where all four functionals prefer that by 8 kJ/mol or more, since exact exchange favours it. Other singlet molecules are restricted and untested. r²SCAN has no exact exchange, and usually puts barriers too low. Spin–orbit coupling is left out, but for the levels of free O, OH and halogen atoms, which are from separate first-order PBE0 runs in our DFT code.", "CCSD(T)": "On restricted Hartree–Fock orbitals with a frozen core, in def2-TZVPP, plus MP2's change on going to def2-QZVPP. It isn't extrapolated to a complete basis. Transition metals' outer s and p shells, and the d shells of Ga to Br and In to I, are correlated in these valence bases with no counterpoise correction, which overbinds their saddles and complexes (by up to 26 kJ/mol, or 39%, in a few tests in MP2).", "thermal_terms": "Ideal gases at 1 bar, of rigid rotors with unscaled harmonic vibrations, each in one conformer. The entropy of modes under about 100 cm⁻¹ is damped by Grimme's formula. All the methods share these terms.", "rates": "Transition-state theory from the free reactants over each saddle, with Eckart's tunnelling. That is in series with their meeting, as hard spheres 5 Å across, and with the products' parting, by detailed balance with such a meeting (or for a single product, with its falling apart at kT/h). They're forward rates, in the limit of high pressure, with any complex in a steady state. An error of 10 kJ/mol changes one eightfold at 300 °C. The shared entropies' error can be tenfold too, and isn't in the spread."}, "known_errors": ["Against measurements on small molecules, ωB97M-V missed three of our five marks. Its reaction enthalpies are off by 7 kJ/mol on average (8%) in 27 cases with no transition metal, which passed, and by 20 (24%) in 14 with one, which missed. Its 16 rates of abstraction are off threefold on average, which passed. Its 12 other rates are off twentyfold, and their changes between like cases by 106%, which missed. The worst are its only two of transition metals: Ti(NMe2)4 with NH3 is ten million times too slow, for no known reason, and Fe(CO)4 with H2, which changes spin, 20,000 times too fast. Its 20 activation energies are off by 7 kJ/mol (42%), which missed. In that order CCSD(T), which lacks that Ti case, is off by 6%, 16%, elevenfold, eightfold and 21%. Four more cases have no calculated rate. Nearly all the rates are of silanes and germanes, and none is of Mo, W, Ru, Rh or Ir, nor of an exchange between centres, a silylation, an addition to an oxo or a transfer of O.", "In 47 random cases with a rate, most of them small, a separate search from other random starts gave one over ten times higher in 1 (2%), by 300,000 times, and over ten times lower in 2.", "DFT refines only the potential's lowest saddle for a stage, unless that fails. "], "molecules": {"SiH(CH3)3": {"spin": "singlet", "reacting_bonds": ["Si–H 1.49 Å, order 0.94"], "charges_e": ["Si +0.36"], "dipole_D": 0.64, "symmetry_number": 3}, "PH3": {"spin": "singlet", "reacting_bonds": ["H–P 1.42 Å, order 0.98"], "dipole_D": 0.72, "symmetry_number": 3}, "CH3Si(CH3)2PH2": {"spin": "singlet", "reacting_bonds": ["Si–P 2.25 Å, order 1.04"], "charges_e": ["Si +0.33"], "dipole_D": 1.64, "symmetry_number": 1}, "H2": {"spin": "singlet", "reacting_bonds": ["H–H 0.76 Å, order 1.00"], "dipole_D": 0.0, "symmetry_number": 2}}, "reaction_enthalpy_at_298_K_kJ_mol": {"ωB97M-V": -8.2, "PW6B95-D3(BJ)": -11.3, "PBE0-D3(BJ)": -16.4, "r²SCAN-D4": -16.5, "CCSD(T)": -9.7, "range": "8.3 kJ/mol, 67% of their mean size", "signs": "agree"}, "of_which_zero_point_kJ_mol": -10.9, "reaction_entropy_at_298_K_J_mol_K": -20.2, "ωB97M-V_reaction_free_energy_at_1_bar_kJ_mol": {"100 °C": -0.7, "200 °C": 0.8, "300 °C": 1.9, "400 °C": 2.7}, "paths": [{"whole_spin": "singlet", "tries": 128, "path": "The lowest found. A lower one may exist.", "stages": [{"saddle_between": "the reactants' complex and the products' complex, by descents on the potential, whose saddle is like this one", "imaginary_mode_cm-1": "1581i", "enthalpy_over_the_free_reactants_at_298_K_kJ_mol": {"ωB97M-V": 257.4, "PW6B95-D3(BJ)": 242.8, "PBE0-D3(BJ)": 224.7, "r²SCAN-D4": 224.7, "CCSD(T)": 258.5, "range": "33.8 kJ/mol, 14% of their mean size", "signs": "agree"}, "of_which_zero_point_kJ_mol": -3.0, "entropy_at_298_K_J_mol_K": -139.8, "parting": ["Si–H 1.92 Å, order 0.39", "H–P 1.51 Å, order 0.72"], "forming": ["Si–P 2.35 Å, order 0.82", "H–H 1.26 Å, order 0.24"], "other_bonds_between_the_two": ["H–P 2.13 Å, order 0.18"], "charge_on_the_first_reactants_atoms_e": -0.1, "structure_Å": "C 0.00 0.00 0.00; H 1.09 0.00 0.17; H -0.23 0.63 -0.87; H -0.30 -1.03 -0.24; Si -0.90 0.61 1.53; H 0.02 -0.76 2.50; C 0.02 1.89 2.56; H -0.47 2.01 3.53; H 0.02 2.87 2.06; H 1.06 1.57 2.75; C -2.42 1.57 0.92; H -2.12 2.47 0.37; H -3.04 0.95 0.25; H -3.06 1.90 1.76; P -2.06 -1.22 2.45; H -0.66 -1.82 2.47; H -3.45 -1.62 2.51; H -1.94 -0.86 3.80"}]}], "rates": {"°C": [100, 200, 300, 400], "log10_rate_constant_cm3_per_molecule_and_s": {"ωB97M-V": [-48.7, -41.5, -36.6, -33.0], "PW6B95-D3(BJ)": [-46.7, -39.9, -35.2, -31.9], "PBE0-D3(BJ)": [-44.2, -37.9, -33.6, -30.5], "r²SCAN-D4": [-44.1, -37.9, -33.6, -30.5], "CCSD(T)": [-48.9, -41.6, -36.7, -33.1], "range": [4.8, 3.7, 3.1, 2.6]}, "ωB97M-V_log10_chance_per_collision": [-39.4, -32.2, -27.3, -23.8], "ωB97M-V_limited_at_300_°C_by": "a saddle", "ωB97M-V_tunnelling_factor_at_the_highest_saddle": [12.0, 3.4, 2.1, 1.7]}, "run_times": ["search over shapes, conformers and spins, with the learned potential OrbMol-v2, 4 runs (2 to 16 atoms): 12 to 26 s each on 4 vCPUs (AMD EPYC, Intel Xeon).", "ωB97X-D3(BJ) relaxations and vibrations, and single points in four functionals, in PySCF, 3 runs (2 to 14 atoms): 8 to 213 s each on 4 vCPUs (AMD EPYC).", "ωB97X-D3(BJ) relaxations and vibrations, and single points in four functionals, in PySCF (16 atoms): 346 s on 8 vCPUs (AMD EPYC).", "search for a reaction's path, with the learned potential OrbMol-v2, 2 runs (18 atoms): 396 to 624 s each on 16 vCPUs (AMD EPYC).", "ωB97X-D3(BJ) saddle search and vibrations, and single points in four functionals, in PySCF (18 atoms): 434 s on 8 vCPUs (AMD EPYC).", "CCSD(T) in a triple-zeta basis, and MP2 in that and a quadruple-zeta one, in PySCF, 2 runs (16 to 18 atoms): 644 to 1,530 s each on 16 vCPUs (AMD EPYC).", "CCSD(T) in a triple-zeta basis, and MP2 in that and a quadruple-zeta one, in PySCF (14 atoms): 525 s on 8 vCPUs (Intel Xeon).", "CCSD(T) in a triple-zeta basis, and MP2 in that and a quadruple-zeta one, in PySCF, 2 runs (2 to 4 atoms): 4 to 7 s each on 4 vCPUs (AMD EPYC)."]}